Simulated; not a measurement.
{"property": "local vibrational modes of a defect", "host": "bixbyite In₂O₃", "formula": "In2O3", "defect": "Ge on a site of In paired with N on a site of O", "symbol": "Ge_In–N_O", "charge": "+3", "space_group_of_the_host": "Ia-3", "series": ["Local modes of N on a site of O paired with another defect, in bixbyite In₂O₃", "Local modes of Ge_In–N_O in bixbyite In₂O₃, by charge", "Local modes of Ge_In–N_O(+3) across hosts"], "method": "Every value is calculated by DFT, and not measured, in the plane-wave PAW program VASP 6.6.1, and is in the meta-GGA r²SCAN unless it's under another method's name. The cell has 80 sites, on the lattice of r²SCAN in our DFT code, with one mean-value k-point, a cutoff of 500 eV and the PAW files Ge_d, In_d, N_GW_new and O_GW_new. Its charge has a uniform background, and its forces no correction for that. Each run began with a rough one in PBEsol, from neutral atoms, whose mismatch in charge can set off a BRMIX warning there. The form and spin that it starts from were the lowest at this charge in HSE06, in a search of many sites, shapes and spins in our DFT code, on an earlier build, in which this charge is stable for some Fermi levels. That leaves out states whose carrier spreads into the host's bands. Such a search misses a lower form in about 4% of cases. r²SCAN relaxed that start, and moved the light atom (N#1) by ±0.02 Å along three axes. The other force constants began as the perfect supercell's in r²SCAN, with guessed springs for new bonds. Those that a local mode needs were then calculated, by further moves along it, until at least 95% of it lay along calculated moves. That analysis is by our own code. To compare methods, the screened hybrid HSE06 and the GGAs PBEsol and RPBE were each set to relax the defect in that cell, and to move it there along the highest of those modes, up to three (only the highest of a degenerate set), allowing for a small change in their shape. All keep that one lattice. Each method's own would change its values. There is no dispersion term, spin–orbit coupling, temperature or zero-point expansion of the lattice.", "lab_check": "For modes of heavier atoms, r²SCAN passed a check against 45 measured lines in semiconductors, with none in an oxide. It found no mode for one. Its harmonic values of the rest were 2.0% off on average and 9% at worst, and its changes between defects in one host were 8% off, with the right sign in 269 of the 270 that were over 3%. HSE06 was about 2% off, and PBEsol and RPBE 3 to 4% too low. Over both H and heavier atoms, 45 isotope shifts were 4.6% off. Most of the measured lines were read in abstracts, reviews and tables, and no mode in a gap of the host's bands was among them.", "known_error": "In 95 defects in oxides, nitrides and other crystals with wide gaps, a cell of about twice this size changed local modes by 0.5% on average and 2.6% at most, but for one that relaxed otherwise. A 2×2×2 k-mesh changed those of about 120 defects by 0.2% on average and 3% at most. Harder PAW files at 950 eV changed 115 defects' modes by 0.5% on average and 7% at most. Moving every atom changed three defects' by at most 0.2%. A mode near a band's edge can count as local in one cell and not in another, and one can be missed if it's weakly localised, above all in a gap, or if it lies mostly on a displaced neighbour. Under 1,000 cm⁻¹ HSE06's values, which come from its forces, are now and then rough. ", "definitions": "A local mode here lies outside the perfect crystal's phonon bands (over 1% above their top, or in a gap and 2.5% clear of them), and has at least 30% of its kinetic energy on the light atoms and their neighbours. The defect's other atoms may have modes of their own, which are given apart, and only where they were calculated and lie over 2% above the bands. The point group is that of the atoms within about 3 Å of the defect, to 0.05 Å. Modes that it makes degenerate are given as one, at their mean, since the cell's shape and its k-points can split them, and can lower the point group too. Wavenumbers are harmonic unless they're called anharmonic, and are for each element's commonest isotope. Whether a mode shows in infrared absorption or Raman scattering isn't calculated. A light atom's force constants and own wavenumbers are with every other atom held, along its three principal axes, and aren't lines of a spectrum. Its quartiles are those of the wavenumbers among which its kinetic energy along that axis is shared once all atoms move. Inside the host's bands these are rough, since they rest mostly on the perfect crystal's force constants, and are no sharp lines. A small v is a vacancy.", "notes": ["The perfect host's force constants were calculated with the PAW file In_d_GW in place of In_d."], "structure_in_r²SCAN": {"shape": "One Ge lies 0.45 Å from a 6-fold site of In, with 4 O at 1.84 to 1.94 Å and 1 N at 1.87 Å. One N lies between the sites, with 1 O at 1.36 Å and 1 Ge at 1.87 Å. A 4-fold site of O is empty, 2.44 Å from the Ge and 1.30 Å from the N. Those two atoms are 1.87 Å apart.", "point_group": "C1", "atoms_Å": {"N#1": "0.000 0.000 0.000", "O#2": "0.356 0.831 -1.014", "Ge#3": "-1.865 0.033 -0.136"}, "largest_force_left_eV/Å": 0.007}, "electrons_in_r²SCAN": {"net_spin_μB": 1, "moments_in_the_atoms'_spheres_μB": {"N#1": 0.52, "O#2": 0.19}, "least_gap_within_one_spin_at_the_k_point_eV": 1.8, "energies_of_other_net_spins_above_it_unrelaxed_eV": {"3 μB": 2.27}}, "top_of_the_host's_phonon_bands_in_r²SCAN": "628 cm⁻¹, from the force constants of a perfect cell of 160 sites. Those lack the long-range field of the longest longitudinal optical waves, which may lie higher, or in a gap. Without that field a gap among the optical bands can also close, and a mode in it then isn't listed.", "local_modes": [{"r²SCAN_wavenumber_cm⁻¹": 1084, "degeneracy": 1, "lies": "73% above the host's phonon bands", "motion": "It mainly stretches O#2–N#1.", "shares_of_its_kinetic_energy": {"N#1": 0.52, "O#2": 0.48}, "moves_for_a_longest_of_1": {"N#1": "-0.41 -0.58 0.70", "O#2": "0.33 0.53 -0.65"}, "changes_of_bonds_with_those_moves": {"N#1–O#2": 1.88, "N#1–Ge#3": -0.37}, "direction_of_N#1's_move": "12° from a ⟨111⟩ direction", "isotopes_in_r²SCAN": [{"change": "¹⁵N in place of ¹⁴N at N#1", "wavenumber_cm⁻¹": 1066, "shift_cm⁻¹": -18.7}, {"change": "¹⁸O in place of ¹⁶O at O#2", "wavenumber_cm⁻¹": 1055, "shift_cm⁻¹": -29.1}], "by_method_cm⁻¹": {"r²SCAN": 1084, "HSE06": 1175, "PBEsol": 1105, "RPBE": 1072}, "methods'_range_as_%_of_their_mean": 9.2}, {"r²SCAN_wavenumber_cm⁻¹": 685, "degeneracy": 1, "lies": "9% above the host's phonon bands", "motion": "It mainly stretches Ge#3–N#1.", "shares_of_its_kinetic_energy": {"N#1": 0.79, "Ge#3": 0.13, "O#2": 0.03}, "moves_for_a_longest_of_1": {"N#1": "0.95 -0.16 0.26", "O#2": "-0.06 0.09 -0.14", "Ge#3": "-0.18 0.00 -0.01"}, "changes_of_bonds_with_those_moves": {"N#1–O#2": 0.18, "N#1–Ge#3": 1.15}, "direction_of_N#1's_move": "18° from a ⟨100⟩ direction", "isotopes_in_r²SCAN": [{"change": "¹⁵N in place of ¹⁴N at N#1", "wavenumber_cm⁻¹": 667, "shift_cm⁻¹": -17.7}], "by_method_cm⁻¹": {"r²SCAN": 685, "HSE06": 696, "PBEsol": 665, "RPBE": 671}, "methods'_range_as_%_of_their_mean": 4.6}], "light_atoms_in_r²SCAN": [{"atom": "N#1", "neighbours_Å": {"O#2": 1.358, "Ge#3": 1.87}, "angle_between_them_°": 101, "principal_axes": [{"axis": "-0.55 -0.54 0.64", "force_constant_eV/Å²": 33.9, "own_wavenumber_cm⁻¹": 812, "quartiles_cm⁻¹": [240, 1080, 1080]}, {"axis": "-0.84 0.31 -0.45", "force_constant_eV/Å²": 19.9, "own_wavenumber_cm⁻¹": 622, "quartiles_cm⁻¹": [640, 680, 680]}, {"axis": "-0.04 0.78 0.62", "force_constant_eV/Å²": 3.01, "own_wavenumber_cm⁻¹": 242, "quartiles_cm⁻¹": [170, 210, 270]}]}], "bonds_by_method_Å": {"N#1–O#2": {"r²SCAN": 1.358, "HSE06": 1.339, "PBEsol": 1.343, "RPBE": 1.359}}, "host_crystal": {"primitive_cell_Å": ["5.0785 5.0785 5.0785", "5.0785 -5.0785 -5.0785", "-5.0785 5.0785 -5.0785"], "supercell_matrices": {"80 sites": [[1, 0, 1], [0, 1, 1], [-1, -1, 0]]}}, "run_times": ["r²SCAN relaxation, force constants and local modes, in VASP, in the small cell (80 atoms): 5,149 s on 16 vCPUs (Intel Xeon).", "HSE06 relaxation and displacements, in VASP, in the small cell (80 atoms): 4,890 s on 32 vCPUs (Intel Xeon).", "PBEsol relaxation and displacements, in VASP, in the small cell (80 atoms): 1,534 s on 16 vCPUs (AMD EPYC).", "RPBE relaxation and displacements, in VASP, in the small cell (80 atoms): 1,464 s on 16 vCPUs (Intel Xeon).", "r²SCAN single point at another spin, in VASP, in the small cell (80 atoms): 435 s on 16 vCPUs (AMD EPYC)."]}